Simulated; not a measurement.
{"film": "amorphous In–Ga–Zn oxide (In:Ga:Zn = 4:2:3)", "defect": "one F in place of an O", "series": "F atoms in place of O in amorphous In–Ga–Zn oxide (In:Ga:Zn = 4:2:3), from site to site", "method": "Plane-wave PAW DFT in our DFT code, at the one k-point (¼, ¼, ¼) and at the film's own fixed lattice. r²SCAN found the structures, with the middle of a smooth cutoff at 330 eV in the searches and then at 540 eV. HSE06, DD-PBE0 and HISS are single points at those structures, at 510 eV. DD-PBE0 has 1/ε∞ = 0.267 of exact exchange, by the film's calculated ε∞, and HISS is a double range-separated hybrid. An even number of electrons was relaxed without spin, and then tested for a lower magnetic state in r²SCAN, but not in the hybrids. \"HSE06, relaxed\" is no single point, but has each structure converged again in HSE06. At each charge DFT relaxed starting structures about the site. Where a first round of those gave a form of the wanted sort, with an even number of electrons, a learned potential proposed more. The lowest form of that sort was taken, which needn't be the lowest in the cell. Where hops were searched, it then settled, step by step, into any lower minimum that it reaches with its charge kept, either over less than 0.2 eV or, if that minimum is no hop away, by a way no higher than its lowest hop. The film wasn't annealed about it. At +1 it's the ion F⁻ at the chosen O's site, or within 2.5 Å of it. At −1, r²SCAN searched for a form that traps two further electrons on metals, of which one lies within 4.2 Å of that site or of the ion. Where there is none, or the level (+1/−1) lies over the conduction edge, it's a shallow donor as far as this search shows, and any such trap is at most metastable. Its starts had the ion at or beside its site, so that form and level are for an ion that has had no time to diffuse away. Parting into a neutral vacancy and a distant ion is often lower, and is estimated apart, where both were calculated. That adds the vacancy's formation energy to that of the added ion that is its cell's lowest in r²SCAN, with no interaction or barrier. Charge 0 wasn't searched, since all three traps of one electron that we tested gave it to the band in a larger cell. A hop moves the defect by over 1.5 Å, or changes which anions are bonded to each other. It keeps its charge all the way, and in r²SCAN has a barrier back of at least 0.15 eV. Ways on which the charge leaves for a band weren't aimed at, and don't count. A move of under 2.5 Å counts only if the ion both loses a metal and gains one. Changing places with an O was hardly searched. A hop may only cross the void that it's in, and leaving that can take several times as much, so the lowest doesn't show how mobile it is. Its hops were aimed at places between the film's atoms. Most leave its own site vacant, though an O may move in. Those by way of a second vacancy, which may be far lower, weren't searched. A hop's barrier is r²SCAN's highest saddle over the start, with no zero-point energy or correction for images. Where it has several, those within 0.1 eV of that one were tested too, and some lower ones, as where its prefactor is large. Its rate adds the waiting time over any of them that lengthens the wait by a quarter or more in some method. An untested one may still be the slowest. A rate is along that one way, and counts no time in any minimum but the start. A hop's end may fall further. A single hop may be undone, so these aren't the activation energies of diffusion. Climbing-image nudged elastic bands (NEBs) ran towards the likeliest neighbouring minima. A saddle was sought at each hump, and any that converged was relaxed down both sides, until saddles, or NEBs with no hump, joined the two ends, or a few rounds had run. The lowest hops found are given, with each sort of end in turn. Rates are from harmonic transition-state theory with quantum modes and no thermal expansion, times Skodje and Truhlar's tunnelling factor for a parabolic barrier. A prefactor is one saddle's rate divided by exp(−barrier/kT), so it includes the zero-point energy, which the barrier leaves out. Every method's rate has r²SCAN's prefactor, in which any other mode within 15 cm⁻¹ of zero counts as 15. The modes are the whole cell's, at the lower cutoff. Structures and charges are r²SCAN's. A way that was still unjoined after a few rounds of NEBs was dropped, unless those put it under every joined hop, in which case more were run. In, Ga and Zn count as bonded to O, F or N within 2.65, 2.35 and 2.5 Å, and to Cl within 0.35 more. Two anions are bonded within 2.1 Å, or 2.3 with Cl. A metal's count of O leaves out an added O₂. Its bond to O is broken or made if it passes that length by 0.15 Å on both sides.", "film's_making": "The film is modelled by 6 cubic, periodic and stoichiometric cells of 168 atoms, with no surface and no hydrogen of their own. A learned potential cooled each from a melt, at 10 K/ps from 1,900 to 700 K, at no pressure. 2 more of this film's cells were dropped for beginning to crystallise. r²SCAN relaxed the cells to zero pressure, though a cube keeps a shear stress of about 1 GPa, and aged them: it put a vacancy (neutral, and +2) or a proton at each O, or a hydride beside each metal atom, relaxed, undid that and relaxed again, and kept any form that was over 0.04 eV lower with no O–O or metal–metal bond. A wider search can still find lower ones. A sputtered or ALD film isn't made so, and its structure may differ.", "known_errors": "At 14 sites of seven such defects in two compositions, r²SCAN's search was repeated with about twice the starts and paths. Two, of F and Cl in an O's place, found lower starts and hadn't ended. Of the others' 14 lowest barriers, eight stayed within 0.05 eV, and six fell, by 3 to 23%, so a lower hop is often missed. Converged again in cells four times as large, in r²SCAN at the lower cutoff, 13 barriers moved by 0.06 eV (root mean square; 4% of their mean), and one of them by about 20%. Another, which moves 26 atoms, didn't converge there. At the same structures, 94 r²SCAN barriers, none of them O₂'s, differed in VASP by 0.05 eV (root mean square; 4% of their mean), and the oxide ion's by 9%. Against the RPA at the same structures, 131 barriers of F, Cl, N₂ and the oxide ion differed by 8% in r²SCAN, 4% in HSE06, 5% in DD-PBE0 and 14% in HISS (root mean squares, over their mean of 1.3 eV). These defects' prefactors weren't tested, and nor was the harmonic approximation.", "lab_check": "We know of no measured barrier or rate that is surely this defect's, so these values are unchecked.", "cell": {"atoms": "In32 Ga16 Zn24 O96", "side_Å": 13.0, "film's_density_g/cm³": 6.04}, "site": "cell 3, site 123 (InZn3), an O that was chosen at random, apart from its cell's others, though its defect then led to a lower form of the cell", "charges": [{"charge": "+1", "start": {"it_is": "a fluoride ion", "its_anions": [{"atom": "F", "its_metals_(and_how_many_O_each_has)": "Zn at 1.95 Å (3 O), Zn at 2.06 Å (3 O), Zn at 2.09 Å (3 O)", "Bader_charge_e": -0.79}]}, "search": "36 relaxations at neighbouring places, 30 NEBs and 27 saddles, some of which may be the same", "hops": [{"hop": "F moves to another place", "its_move_Å": 4.37, "its_metals": {"kept": "none", "lost": "Zn3", "gained": "In3"}, "from_its_site_at_the_start_and_the_end_Å": [0.2, 4.3], "an_O_ends_within_1_Å_of_where_it_was": false, "saddles_on_the_way": 1, "film's_change": {"furthest_move": "F by 4.37 Å", "move_over_0.5_Å": "1 F and 1 O"}, "saddle": {"its_unstable_mode_moves_most": "F", "its_anions": [{"atom": "F", "its_metals_(and_how_many_O_each_has)": "In at 2.04 Å (5 O)", "Bader_charge_e": -0.77}], "atoms_within_3.5_Å_of_the_moving_F_xyz": "F 0.00 0.00 0.00; In 1.17 1.47 0.80; O 1.73 1.18 -1.50; O -1.28 0.68 2.20; O -0.45 2.77 -0.03; In -0.22 1.99 -2.10; In -2.21 1.95 0.75; O -2.15 -2.07 0.62; O 1.70 -1.80 -1.80; In 3.11 -0.62 -0.91; O 3.30 0.70 0.68", "imaginary_wavenumber_cm⁻¹": 115}, "end": {"it_is": "a fluoride ion", "its_anions": [{"atom": "F", "its_metals_(and_how_many_O_each_has)": "In at 2.25 Å (6 O), In at 2.28 Å (5 O), In at 2.30 Å (5 O)", "Bader_charge_e": -0.79}]}, "end_over_the_start_eV": {"r²SCAN": 1.05, "HSE06": 1.16, "DD-PBE0": 1.16, "HISS": 1.18, "HSE06, relaxed": 1.16}, "barrier_eV": {"r²SCAN": 1.68, "HSE06": 1.71, "DD-PBE0": 1.71, "HISS": 1.76, "HSE06, relaxed": 1.71}, "barrier's_range_across_methods": {"eV": 0.08, "percent_of_their_mean": 5}, "zero-point_change_eV": 0.0, "rates": {"100 °C": {"prefactor_THz": 4.8, "log10_of_the_rate_per_second": {"r²SCAN": -10.0, "HSE06": -10.4, "DD-PBE0": -10.5, "HISS": -11.1, "HSE06, relaxed": -10.4}, "range_in_decades": 1.1}, "250 °C": {"prefactor_THz": 5.0, "log10_of_the_rate_per_second": {"r²SCAN": -3.5, "HSE06": -3.7, "DD-PBE0": -3.8, "HISS": -4.2, "HSE06, relaxed": -3.8}, "range_in_decades": 0.8}, "400 °C": {"prefactor_THz": 5.0, "log10_of_the_rate_per_second": {"r²SCAN": 0.1, "HSE06": -0.1, "DD-PBE0": -0.1, "HISS": -0.5, "HSE06, relaxed": -0.1}, "range_in_decades": 0.6}}}], "barriers_of_the_other_hops_that_were_found,_in_r²SCAN_at_the_lower_cutoff_eV": [1.81, 1.88, 2.67, 2.77, 2.91], "notes": ["While its hops were searched, it settled 0.06 eV under the first search's lowest form, in r²SCAN, and they start from there."]}], "note_on_the_runs": "A run of rough relaxations has up to four, with the time of all and the steps of the longest.", "run_times": ["rough r²SCAN relaxations of a search, in our DFT code, 20 runs (168 atoms): 220 to 2,365 s each on 4 vCPUs (AMD EPYC, Intel Xeon).", "rough r²SCAN bands, with their saddles and descents, in our DFT code, 59 runs (168 atoms): 228 to 5,251 s each on 4 vCPUs (AMD EPYC, Intel Xeon).", "r²SCAN saddle search and single point, in our DFT code (168 atoms): 200 s on 8 vCPUs (AMD EPYC).", "single points in HSE06, DD-PBE0, HISS, with the search for lower states, in our DFT code, 2 runs (168 atoms): 53 to 59 s each on one H100.", "HSE06 saddle search and single point, in our DFT code (168 atoms): 35 s on one H100.", "r²SCAN relaxation and single point, in our DFT code (168 atoms): 351 s on 8 vCPUs (Intel Xeon).", "HSE06 relaxation and single point, in our DFT code (168 atoms): 27 s on one H100.", "the whole cell's rough r²SCAN force constants, by finite differences, in our DFT code, 2 runs (168 atoms): 217 to 222 s each on one H100."]}